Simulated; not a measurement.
{"film": "amorphous InGaZnO₄ (cooled at 3 K/ps)", "defect": "an added H₂ molecule", "series": "H₂ molecules in amorphous InGaZnO₄ (cooled at 3 K/ps), from site to site", "method": "Plane-wave PAW DFT in our DFT code, at the one k-point (¼, ¼, ¼) and at the film's own fixed lattice. r²SCAN found the structures, with the middle of a smooth cutoff at 330 eV in the searches and then at 540 eV. HSE06, DD-PBE0 and HISS are single points at those structures, at 510 eV. DD-PBE0 has 1/ε∞ = 0.275 of exact exchange, by the film's calculated ε∞, and HISS is a double range-separated hybrid. An even number of electrons was relaxed without spin, and then tested for a lower magnetic state in r²SCAN, but in the hybrids only at saddles with a narrow gap. \"HSE06, relaxed\" is no single point, but has each structure converged again in HSE06. At each charge DFT relaxed starting structures about the site, and for a full shell that stayed there a learned potential proposed more. The lowest form at the site was taken, which needn't be the lowest in the cell. Where hops were searched, it then settled, step by step, into any lower minimum that it reaches with its electrons kept, either over less than 0.2 eV or, if that minimum is no hop away, by a way no higher than its lowest hop. Values are for the settled form unless they say otherwise. Only intact H₂ was searched, and a split pair may lie lower. Its turning is treated as a harmonic vibration, which is crude in a wide void. A hop moves an O or H by over 1.5 Å to another site, or changes what an H is bonded to. It keeps any trapped electrons at every minimum and saddle on its way, and in r²SCAN has a barrier back of at least 0.15 eV. Its barrier is r²SCAN's highest saddle over the start, with no zero-point energy or correction for images. Where it has several, those within 0.1 eV of that one were tested too, and some lower ones, as where its prefactor is large. Its rate adds the waiting time over any of them that lengthens the wait by a quarter or more in some method. An untested one may still be the slowest. A rate is along that one way, and counts no time in any minimum but the start. A hop's end may fall further. A single hop may be undone, so these aren't the activation energies of diffusion. Climbing-image nudged elastic bands (NEBs) ran towards the likeliest neighbouring minima. A saddle was sought at each hump, and any that converged was relaxed down both sides, until saddles, or NEBs with no hump, joined the two ends, or a few rounds had run. The lowest hops found are given, with each sort of end in turn. Rates are from harmonic transition-state theory with quantum modes and no thermal expansion, times Skodje and Truhlar's tunnelling factor for a parabolic barrier. A prefactor is one saddle's rate divided by exp(−barrier/kT), so it includes the zero-point energy, which the barrier leaves out. Every method's rate has r²SCAN's prefactor, in which any other mode within 15 cm⁻¹ of zero counts as 15. The modes are the whole cell's, at the lower cutoff. Structures and charges are r²SCAN's. In, Ga and Zn count as bonded to O within 2.65, 2.35 and 2.5 Å, and to H within 2.45, 2.2 and 2.25. A bond to O is broken or made if it passes that by 0.15 Å on both sides. Coordinates are in Å from the O, the vacant site, the H or the middle of two H.", "film's_making": "The film is modelled by 8 cubic, periodic and stoichiometric cells of 168 atoms, with no surface and no hydrogen of their own. A learned potential cooled each from a melt, at 3 K/ps from 1,900 to 700 K, at no pressure. r²SCAN relaxed the cells to zero pressure, though a cube keeps a shear stress of about 1 GPa, and aged them: it put a vacancy (neutral, and +2) or a proton at each O, or a hydride beside each metal atom, relaxed, undid that and relaxed again, and kept any form that was over 0.04 eV lower with no O–O or metal–metal bond. A wider search can still find lower ones. A sputtered or ALD film isn't made so, and its structure may differ.", "known_errors": "At 34 sites r²SCAN's search was repeated with twice the effort and another seed. Of their 50 lowest barriers, 37 stayed within 0.05 eV. The rest moved by a median of 24%, and three several-fold, mostly as the defect began in another form. At the full cutoff and with opposite finite differences, 12 hops' r²SCAN prefactors moved by 0.08 of a decade (root mean square; 20%), but the harmonic approximation itself wasn't tested. Converged again in cells eight times as large, in r²SCAN at the lower cutoff, 61 barriers moved by 0.10 eV (root mean square; 12% of their mean), and most where the defect rearranges the film widely. Nine more had saddles whose filled level lay over r²SCAN's conduction edge or within 0.3 eV of it, and at least four of those ionised. Even with their electrons kept at the defect, the nine fell by 25% on average (17% in HSE06 at those structures), and two by over 75%. At the same structures, 31 r²SCAN barriers differed in VASP by 0.05 eV (root mean square; 6%). Against the RPA at the same structures, 36 barriers of defects with H were on average 12% lower in r²SCAN, and 7 to 8% in HSE06 and DD-PBE0, while HISS's scattered by 12%. For 24 of bare vacancies, the root mean square difference was 5% in HSE06 and DD-PBE0, 10% in r²SCAN and 14% in HISS.", "lab_check": "We found no measured barrier or rate that is known to be this defect's, so these values are unchecked. Models of films' anneals and transistors' drift that were built on like calculations have missed their tests against measurements.", "cell": {"atoms": "In24 Ga24 Zn24 O96", "side_Å": 12.76, "film's_density_g/cm³": 5.88}, "site": "cell 4, site 124, an O that was chosen beside its cell's widest void", "charges": [{"charge": "0", "start": {"hydrogen_is": "H₂", "hydrogen": [{"nearest_O_Å": 2.147, "other_H_Å": 0.748, "Bader_charge_e": 0.01}, {"nearest_O_Å": 2.566, "other_H_Å": 0.748, "Bader_charge_e": -0.02}]}, "search": "33 relaxations at neighbouring places, 30 NEBs and 38 saddles", "hops": [{"hop": "from H₂ to one H on metal and a hydroxyl", "saddles_on_the_way": 1, "H_moves_Å": [1.91, 0.29], "film's_change": {"furthest_move": "Ga by 1.01 Å", "move_over_0.5_Å": "1 Ga and 1 Zn", "bonds_broken": "1 Ga–O and 1 Zn–O", "bonds_made": "1 Ga–O"}, "saddle": {"its_unstable_mode_moves_most": "H", "hydrogen": [{"nearest_O_Å": 1.209, "next_O_Å": 2.67, "between_those_O_Å": 3.03, "nearest_O's_metals": "Zn at 1.94 Å (4 O), Zn at 1.96 Å (4 O), Ga at 2.02 Å (4 O)", "other_H_Å": 1.023, "Bader_charge_e": 0.43}, {"nearest_O_Å": 2.225, "its_metals": "Zn at 1.73 Å (3 O)", "other_H_Å": 1.023, "Bader_charge_e": -0.4}], "atoms_within_3.5_Å_of_the_moving_H_xyz": "H 0.00 0.00 0.00; H -0.94 -0.38 0.17; O 1.01 0.59 -0.29; Zn -1.85 -0.05 -1.26; Zn 0.67 2.17 0.79; Ga 0.89 0.26 -2.28; O -0.48 -0.87 -2.48; Zn 2.89 0.24 0.16; Zn -1.14 0.08 2.69; O -2.22 1.34 1.66; Zn 1.04 -2.29 1.84; O 0.24 1.59 2.67; O -0.66 -1.77 2.50; O 2.65 -1.29 1.37; O -2.11 1.73 -1.91; O 0.92 2.00 -2.68", "imaginary_wavenumber_cm⁻¹": 701}, "end": {"hydrogen_is": "one H on metal and a hydroxyl", "hydrogen": [{"nearest_O_Å": 0.994, "next_O_Å": 3.03, "between_those_O_Å": 3.0, "nearest_O's_metals": "Zn at 1.88 Å (4 O), Zn at 1.89 Å (4 O)", "other_H_Å": 1.432, "Bader_charge_e": 0.57}, {"nearest_O_Å": 2.403, "its_metals": "Zn at 1.61 Å (3 O)", "other_H_Å": 1.432, "Bader_charge_e": -0.44}]}, "end_over_the_start_eV": {"r²SCAN": 0.38, "HSE06": 0.38, "DD-PBE0": 0.39, "HISS": 0.46, "HSE06, relaxed": 0.38}, "barrier_eV": {"r²SCAN": 0.67, "HSE06": 0.7, "DD-PBE0": 0.72, "HISS": 0.83, "HSE06, relaxed": 0.7}, "barrier's_range_across_methods": {"eV": 0.15, "percent_of_their_mean": 21}, "zero-point_change_eV": -0.06, "rates": {"100 °C": {"prefactor_THz": 8.3, "log10_of_the_rate_per_second": {"r²SCAN": 3.9, "HSE06": 3.4, "DD-PBE0": 3.1, "HISS": 1.8, "HSE06, relaxed": 3.4}, "range_in_decades": 2.1, "H's_rate_over_D's": 2.7}, "250 °C": {"prefactor_THz": 3.6, "log10_of_the_rate_per_second": {"r²SCAN": 6.1, "HSE06": 5.8, "DD-PBE0": 5.6, "HISS": 4.6, "HSE06, relaxed": 5.8}, "range_in_decades": 1.5, "H's_rate_over_D's": 2.4}, "400 °C": {"prefactor_THz": 2.2, "log10_of_the_rate_per_second": {"r²SCAN": 7.3, "HSE06": 7.1, "DD-PBE0": 6.9, "HISS": 6.2, "HSE06, relaxed": 7.1}, "range_in_decades": 1.2, "H's_rate_over_D's": 2.1}}}, {"hop": "H₂ moves to another place", "saddles_on_the_way": 3, "H_moves_Å": [4.88, 5.11], "film's_change": {"furthest_move": "O by 0.37 Å"}, "saddle": {"its_unstable_mode_moves_most": "H", "hydrogen": [{"nearest_O_Å": 2.11, "other_H_Å": 0.744, "Bader_charge_e": 0.07}, {"nearest_O_Å": 2.27, "its_metals": "Zn at 2.12 Å (4 O), Zn at 2.19 Å (4 O)", "other_H_Å": 0.744, "Bader_charge_e": -0.09}], "atoms_within_3.5_Å_of_the_moving_H_xyz": "H 0.00 0.00 0.00; H 0.07 0.26 -0.69; O 1.47 1.17 0.96; O -1.07 -0.87 1.91; Zn -2.00 0.87 -1.03; Zn 0.16 -1.46 -1.93; O -1.66 -0.98 -1.49; Ga 0.20 -2.11 1.51; O 0.68 -2.55 -0.23; O -0.64 2.46 -0.92; Ga 0.37 2.64 0.61; In 2.74 0.62 -0.58; O 1.86 -0.51 -2.26; O -3.01 0.92 0.67; Zn -2.97 -0.81 1.39", "imaginary_wavenumber_cm⁻¹": 154}, "end": {"hydrogen_is": "H₂", "hydrogen": [{"nearest_O_Å": 2.217, "its_metals": "Ga at 2.18 Å (4 O)", "other_H_Å": 0.747, "Bader_charge_e": -0.06}, {"nearest_O_Å": 2.0, "other_H_Å": 0.747, "Bader_charge_e": 0.05}]}, "end_over_the_start_eV": {"r²SCAN": 0.57, "HSE06": 0.54, "DD-PBE0": 0.54, "HISS": 0.54, "HSE06, relaxed": 0.54}, "barrier_eV": {"r²SCAN": 0.79, "HSE06": 0.77, "DD-PBE0": 0.77, "HISS": 0.78, "HSE06, relaxed": 0.78}, "barrier's_range_across_methods": {"eV": 0.02, "percent_of_their_mean": 2}, "zero-point_change_eV": 0.01, "other_saddles_that_slow_it": [{"over_r²SCAN's_highest_eV": {"r²SCAN": -0.01, "HSE06": -0.02, "DD-PBE0": -0.02, "HISS": -0.02}, "imaginary_wavenumber_cm⁻¹": 87, "zero-point_change_eV": 0.05, "prefactor_THz": {"100 °C": 0.17, "250 °C": 0.22, "400 °C": 0.25}}, {"over_r²SCAN's_highest_eV": {"r²SCAN": -0.02, "HSE06": -0.05, "DD-PBE0": -0.05, "HISS": -0.08}, "imaginary_wavenumber_cm⁻¹": 203, "zero-point_change_eV": 0.05, "prefactor_THz": {"100 °C": 0.25, "250 °C": 0.33, "400 °C": 0.37}}], "rates": {"100 °C": {"prefactor_THz": 2.1, "log10_of_the_rate_per_second": {"r²SCAN": 0.5, "HSE06": 0.9, "DD-PBE0": 0.9, "HISS": 0.9, "HSE06, relaxed": 0.8}, "range_in_decades": 0.4, "H's_rate_over_D's": 1.0}, "250 °C": {"prefactor_THz": 2.4, "log10_of_the_rate_per_second": {"r²SCAN": 3.6, "HSE06": 3.9, "DD-PBE0": 3.9, "HISS": 3.9, "HSE06, relaxed": 3.9}, "range_in_decades": 0.3, "H's_rate_over_D's": 1.1}, "400 °C": {"prefactor_THz": 2.6, "log10_of_the_rate_per_second": {"r²SCAN": 5.3, "HSE06": 5.6, "DD-PBE0": 5.6, "HISS": 5.6, "HSE06, relaxed": 5.5}, "range_in_decades": 0.2, "H's_rate_over_D's": 1.1}}, "notes": ["Its rates, and H's over D's (in r²SCAN), count the other saddles given too, while the barrier and the prefactor beside them are those of r²SCAN's highest alone. A height over it is from single points at both saddles, as the search left them, with spin tested only at a narrow gap. Relaxed HSE06 takes HSE06's."]}, {"hop": "from H₂ to one H on metal and a hydroxyl", "saddles_on_the_way": 1, "H_moves_Å": [2.33, 0.49], "film's_change": {"furthest_move": "Zn by 1.96 Å", "move_over_0.5_Å": "1 Zn", "bonds_broken": "2 Zn–O", "bonds_made": "1 In–O and 2 Zn–O"}, "saddle": {"its_unstable_mode_moves_most": "H", "hydrogen": [{"nearest_O_Å": 1.466, "its_metals": "Zn at 1.93 Å (4 O)", "other_H_Å": 0.86, "Bader_charge_e": 0.29}, {"nearest_O_Å": 2.323, "its_metals": "Zn at 1.82 Å (4 O)", "other_H_Å": 0.86, "Bader_charge_e": -0.28}], "atoms_within_3.5_Å_of_the_moving_H_xyz": "H 0.00 0.00 0.00; H -0.23 0.18 0.81; O 0.33 -0.15 -1.42; Zn -1.54 1.16 0.03; O -2.30 -0.66 -0.55; Ga 1.65 1.06 -1.51; O 2.03 1.63 0.23; Zn 0.32 -1.94 -1.90; O -1.37 2.58 -1.24; O 0.13 -0.99 3.04; O -1.44 2.04 2.07; O 1.39 -2.84 0.93; Zn 1.84 -1.48 2.36; Zn -0.32 0.86 3.25; Ga -2.89 -1.57 0.88; O -1.58 -2.72 1.47", "imaginary_wavenumber_cm⁻¹": 403}, "end": {"hydrogen_is": "one H on metal and a hydroxyl", "hydrogen": [{"nearest_O_Å": 0.979, "next_O_Å": 1.81, "between_those_O_Å": 2.74, "nearest_O's_metals": "Ga at 1.85 Å (4 O), Zn at 1.93 Å (4 O)", "other_H_Å": 2.414, "Bader_charge_e": 0.63}, {"nearest_O_Å": 2.498, "its_metals": "Zn at 1.60 Å (4 O), Zn at 2.08 Å (4 O)", "other_H_Å": 2.414, "Bader_charge_e": -0.41}]}, "end_over_the_start_eV": {"r²SCAN": 0.31, "HSE06": 0.33, "DD-PBE0": 0.35, "HISS": 0.45, "HSE06, relaxed": 0.33}, "barrier_eV": {"r²SCAN": 0.8, "HSE06": 0.87, "DD-PBE0": 0.9, "HISS": 1.01, "HSE06, relaxed": 0.87}, "barrier's_range_across_methods": {"eV": 0.2, "percent_of_their_mean": 23}, "zero-point_change_eV": -0.03, "rates": {"100 °C": {"prefactor_THz": 3.7, "log10_of_the_rate_per_second": {"r²SCAN": 1.7, "HSE06": 0.8, "DD-PBE0": 0.5, "HISS": -1.0, "HSE06, relaxed": 0.8}, "range_in_decades": 2.8, "H's_rate_over_D's": 1.6}, "250 °C": {"prefactor_THz": 2.5, "log10_of_the_rate_per_second": {"r²SCAN": 4.7, "HSE06": 4.0, "DD-PBE0": 3.8, "HISS": 2.7, "HSE06, relaxed": 4.0}, "range_in_decades": 2.0, "H's_rate_over_D's": 1.6}, "400 °C": {"prefactor_THz": 2.0, "log10_of_the_rate_per_second": {"r²SCAN": 6.3, "HSE06": 5.8, "DD-PBE0": 5.6, "HISS": 4.8, "HSE06, relaxed": 5.8}, "range_in_decades": 1.5, "H's_rate_over_D's": 1.6}}}]}], "note_on_the_runs": "A run of rough relaxations has up to four, with the time of all and the steps of the longest.", "run_times": ["rough r²SCAN relaxations of a search, in our DFT code, 9 runs (170 atoms): 89 to 545 s each on 8 vCPUs (AMD EPYC).", "rough r²SCAN bands, with their saddles and descents, in our DFT code, 30 runs (170 atoms): 103 to 2,062 s each on 8 vCPUs (AMD EPYC, Intel Xeon).", "r²SCAN saddle search and single point, in our DFT code, 3 runs (170 atoms): 228 to 310 s each on 8 vCPUs (AMD EPYC).", "single points in HSE06, DD-PBE0, HISS, with the search for lower states, in our DFT code, 6 runs (170 atoms): 37 to 52 s each on one H200.", "HSE06 saddle search and single point, in our DFT code, 3 runs (170 atoms): 28 to 39 s each on one H200.", "r²SCAN relaxation and single point, in our DFT code, 3 runs (170 atoms): 165 to 179 s each on 8 vCPUs (AMD EPYC).", "HSE06 relaxation and single point, in our DFT code, 3 runs (170 atoms): 25 to 39 s each on one H200.", "the whole cell's rough r²SCAN force constants, by finite differences, in our DFT code, 4 runs (170 atoms): 168 to 306 s each on one H200.", "the whole cell's rough r²SCAN force constants, by finite differences, in our DFT code, 2 runs (170 atoms): 198 to 211 s each on one H100.", "single points in r²SCAN, HSE06, DD-PBE0, HISS, with the search for lower states, in our DFT code, 3 runs (170 atoms): 46 to 54 s each on one H100."]}